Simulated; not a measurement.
{"formula": "RbAcW2O8", "space_group": "C2/m", "property": "effective masses", "method": {"name": "r²SCAN without spin–orbit coupling or phonons, as the bare bands' conductivity masses, averaged over each edge's carriers at 300 K", "program": "The DFT code and BoltzTraP2 26.3.1"}, "notes": ["A carrier's mass is the harmonic mean over directions.", "The distance to the next band is the least at one k-point, among the states within 0.1 eV of the edge.", "Spin–orbit coupling on its heavy atoms can change the masses markedly.", "Coordinates of k are in the reciprocal axes of the conventional cell.", "The remaining notes are on the crystal's structure and ground state.", "In a wide-gap oxide of Ti, V, Nb, Ta, Mo or W, the gap in r²SCAN is typically 0 to 15% below the measured edge of absorption, by our tests."], "caution": "Some of these results are doubtful; see the notes after them.", "structure": {"cell": {"a": 10.593, "b": 11.164, "c": 7.784, "beta": 126.54}, "sites": [["Rb", "4i", 0.188, 0, 0.5328], ["Ac", "4g", 0, 0.1995, 0], ["W", "4h", 0, 0.3392, 0.5], ["W", "4i", 0.302, 0, 0.0681], ["O", "4i", 0.0862, 0, 0.9108], ["O", "4i", 0.4873, 0, 0.6555], ["O", "8j", 0.045, 0.2423, 0.3627], ["O", "8j", 0.1705, 0.3774, 0.0527], ["O", "8j", 0.2122, 0.3766, 0.7293]], "relaxed_in": "r²SCAN", "starting_structure": "a guess, made by putting other elements into another crystal's structure, and relaxing or resizing it with learned potentials"}, "values": {"electron_mass_mₑ": 8.4, "electron_masses_by_direction_mₑ": {"normal to the ab plane": 5.9, "along a": 10, "along b": 11}, "electron_density_of_states_mass_mₑ": 11, "effective_density_of_conduction_states_at_300_K_per_cm3": 9.4e+20, "conduction_bottom_at": "near k = (0, 0.26, 0)", "distance_to_the_next_conduction_band_eV": 0.0, "hole_mass_mₑ": 5.7, "hole_masses_by_direction_mₑ": {"at 10° from the normal to the bc plane": 2.1, "at 10° from c": 34, "along b": 35}, "hole_density_of_states_mass_mₑ": 8.7, "effective_density_of_valence_states_at_300_K_per_cm3": 6.4e+20, "valence_top_at": "near k = (0, 0.66, 0)", "distance_to_the_next_valence_band_eV": 0.07}, "ground_state": {"method": "r²SCAN", "program": "dft", "energy_above_hull_meV_per_atom": 0, "magnetic_order": "none"}, "notes_on_the_results": {"on_the_method": {"known_error": "We have no test on bands as narrow as its electrons' and holes', whose masses depend strongly on the functional, and whose real carriers often hop as small polarons."}}, "run_times": {"this_property": ["r²SCAN single point with band energies, 5 runs (24 atoms, 3×3×3 k-mesh): from 21 s (bands at 46 k-points) to 82 s (bands at 320 k-points) on 16 vCPUs, summing to 4.4 min.", "r²SCAN single point with band energies (24 atoms, 3×3×3 k-mesh, bands at 2 k-points): 29 s on 4 vCPUs (Intel Xeon).", "BoltzTraP2, band interpolation and Boltzmann transport (24 atoms, 12 bands, 559 irreducible k-points): 8 s on 4 vCPUs (AMD EPYC).", "Together these used 73 vCPU-minutes."]}}